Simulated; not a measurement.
{"title": "Ordered monolayers of R–NH₂ (R = dodecyl) on bare Au(111)", "method": "Plane-wave PAW DFT in VASP 6.6.1, at 0 K with no vibrations. rev-vdW-DF2 relaxed the structures, and r²SCAN+rVV10, optB88-vdW and BEEF-vdW are single points on those. The three vdW-DFs use VASP's recommended PAW datasets at 500 eV, and r²SCAN+rVV10 harder ones at 600 eV. The single points have real-space projectors, a dipole correction and on a metal a finer mesh of k-points than the relaxations. Smearing is Gaussian, of 0.15 eV on a metal and otherwise 0.03, and energies are extrapolated to none. At each density, rigid molecules with extended chains were packed from random starts, the learned potential PET-MAD-S with D3 relaxed and varied the best of those, and DFT relaxed the lowest few. The free molecule is the lowest of up to four conformers, with its chain extended.", "known_errors": "This kind of calculation missed our marks against measured monolayers, each of which was compared at its measured density, or else at the one with the lowest energy per molecule. For 33 layers the change of work function was off by 0.5 to 0.6 eV (69 to 87%, by the functional), mostly too negative, which is about as poor as guessing one value. Only 8 of those were measured from a clean face, and there rev-vdW-DF2 was off by 0.4 eV (56%). The tilts of 22 were off by 23° (109%), mostly too large. The thicknesses of 13 were off by 18%, and the densities of 18 by 19%, both mostly too small. The energies are unchecked. A second, harder search of 55 random layers found a packing over 0.1 eV lower for 3 of them, by up to 0.3 eV (16%). It moved their changes of work function, which depend strongly on the packing, by about 0.14 eV (12%) on average, and by up to 1.6 eV. Finer k-points moved 16 layers' energies by at most 0.02 eV (0.3% on average). The layer is a perfect crystal with at most three molecules in its cell, on a flat face. So small a cell can space the heads unevenly, which overstates a layer's crowding. A real layer has disordered chains, domains and pinholes, and may rebuild the face, as thiolates do on Cu, Ag and Au by binding adatoms. The search started from the stated form of the head, with acidic protons free to move, so another form may be lower. No barrier to forming the layer, or to its falling apart, was calculated. The energies leave out the entropy that a gas loses on binding, and any solvent, so they don't by themselves say which density forms. ", "face": {"name": "bare Au(111)", "made": "The slab was cut from the bulk crystal, with 4 atomic layers. The lowest 2 are held at the bulk's places. It keeps the lattice constants of r²SCAN+rVV10, and was relaxed again in each layer's own cell.", "caveat": "The slab lacks the real face's herringbone reconstruction."}, "molecule": {"formula": "C₁₂H₂₇N", "smiles": "NCCCCCCCCCCCC", "R": "dodecyl"}, "equation": "R–NH₂ → RNH₂*", "notation": "* marks what is on the face, and a negative energy is downhill from the clean face and the gas. A tilt is from the face's normal, and the thickness runs from the clean face's highest atom to each molecule's highest, both other than H, and is averaged over the cell's molecules. The change of work function is that of the vacuum level over the face, against that under the slab.", "layers": [{"molecules_per_nm²": 5.49, "area_per_molecule_Å²": 18.2, "molecules_in_the_cell": 2, "k_points": "6×9", "energy_of_the_equation_per_molecule_eV": {"rev-vdW-DF2": -1.56, "r²SCAN+rVV10": -1.65, "optB88-vdW": -2.01, "BEEF-vdW": -1.03}, "energy_per_area_in_rev-vdW-DF2_eV_per_nm²": -8.6, "work_function_of_the_clean_slab_eV": {"rev-vdW-DF2": 5.47, "r²SCAN+rVV10": 5.28, "optB88-vdW": 5.49, "BEEF-vdW": 5.37}, "tilt_of_each_tail_degrees": [22, 22], "thickness_Å": 16.9, "gauche_bonds_within_the_cell's_tails": 0, "each_molecule's_bonds_to_the_face_Å": ["N–Au 2.36", "none"], "packings_relaxed_with_the_potential": 80, "DFT's_other_packings_above_it_eV_per_molecule": [0.03, 0.1], "notes_on_the_results": {"doubts": ["Not every molecule has a bond to the face, going by distances."]}}, {"molecules_per_nm²": 4.58, "area_per_molecule_Å²": 21.8, "molecules_in_the_cell": 1, "k_points": "9×9", "energy_of_the_equation_per_molecule_eV": {"rev-vdW-DF2": -1.42, "r²SCAN+rVV10": -1.5, "optB88-vdW": -1.85, "BEEF-vdW": -0.95}, "energy_per_area_in_rev-vdW-DF2_eV_per_nm²": -6.5, "work_function_of_the_clean_slab_eV": {"rev-vdW-DF2": 5.44, "r²SCAN+rVV10": 5.25, "optB88-vdW": 5.46, "BEEF-vdW": 5.34}, "tilt_of_each_tail_degrees": [37], "thickness_Å": 14.7, "gauche_bonds_within_the_cell's_tails": 0, "each_molecule's_bonds_to_the_face_Å": ["N–Au 2.51"], "packings_relaxed_with_the_potential": 59, "DFT's_other_packings_above_it_eV_per_molecule": [0.04, 0.11]}, {"molecules_per_nm²": 3.92, "area_per_molecule_Å²": 25.5, "molecules_in_the_cell": 2, "k_points": "4×9", "energy_of_the_equation_per_molecule_eV": {"rev-vdW-DF2": -1.47, "r²SCAN+rVV10": -1.6, "optB88-vdW": -1.89, "BEEF-vdW": -0.85}, "energy_per_area_in_rev-vdW-DF2_eV_per_nm²": -5.8, "work_function_of_the_clean_slab_eV": {"rev-vdW-DF2": 5.49, "r²SCAN+rVV10": 5.3, "optB88-vdW": 5.51, "BEEF-vdW": 5.39}, "tilt_of_each_tail_degrees": [49, 49], "thickness_Å": 12.3, "gauche_bonds_within_the_cell's_tails": 0, "each_molecule's_bonds_to_the_face_Å": ["N–Au 2.45", "N–Au 2.48"], "packings_relaxed_with_the_potential": 80, "DFT's_other_packings_above_it_eV_per_molecule": [0.02, 0.05]}], "between_the_densities": {"molecules_per_nm²_with_the_lowest_energy_per_molecule": {"rev-vdW-DF2": 5.49, "r²SCAN+rVV10": 5.49, "optB88-vdW": 5.49, "BEEF-vdW": 5.49}, "one_density_is_within_0.05_eV_of_the_lowest_in_every_method": true, "energy_of_each_added_molecule_eV": {"from 3.92 to 4.58 per nm²": {"rev-vdW-DF2": -1.1, "r²SCAN+rVV10": -0.9, "optB88-vdW": -1.6, "BEEF-vdW": -1.6}, "from 4.58 to 5.49 per nm²": {"rev-vdW-DF2": -2.3, "r²SCAN+rVV10": -2.4, "optB88-vdW": -2.8, "BEEF-vdW": -1.4}}, "note": "An added molecule's energy is a small difference between two layers, which magnifies their errors several times."}, "structure_of_one_layer": {"molecules_per_nm²": 4.58, "cell_Å": [[-0.0, 5.022, 0.0], [-4.349, -2.511, 0.0], [0.0, 0.0, 42.0]], "atoms_Å": ["Au -2.90 1.67 1.00 held", "Au -1.45 0.84 3.37 held", "Au 0.00 0.02 5.75", "Au -2.90 1.70 8.15", "Au -1.45 -0.84 1.00 held", "Au 0.00 3.35 3.37 held", "Au -2.91 0.00 5.76", "Au -1.44 -0.81 8.13", "Au 0.00 1.67 1.00 held", "Au -2.90 -1.67 3.37 held", "Au -1.44 2.51 5.75", "Au -0.00 1.73 8.19", "N -4.37 -1.16 10.67", "C -3.15 -0.79 11.39", "C -3.00 -1.40 12.79", "C -1.66 -1.03 13.44", "C -1.46 -1.67 14.81", "C -0.13 -1.30 15.47", "C 0.08 -1.96 16.83", "C 1.40 -1.59 17.49", "C 1.62 -2.26 18.85", "C 2.94 -1.88 19.51", "C 3.16 -2.52 20.88", "C 4.48 -2.13 21.53", "C 4.69 -2.76 22.90", "H -5.22 -0.76 11.07", "H -4.49 -2.18 10.59", "H -2.29 -1.10 10.75", "H -3.10 0.31 11.43", "H -3.84 -1.08 13.43", "H -3.07 -2.50 12.71", "H -0.83 -1.32 12.77", "H -1.60 0.07 13.54", "H -2.30 -1.39 15.48", "H -1.52 -2.77 14.71", "H -0.08 -0.20 15.59", "H 0.70 -1.57 14.79", "H 0.03 -3.06 16.71", "H -0.76 -1.69 17.50", "H 2.24 -1.85 16.81", "H 1.45 -0.49 17.61", "H 1.57 -3.36 18.73", "H 0.78 -1.99 19.52", "H 3.78 -2.15 18.84", "H 2.99 -0.77 19.62", "H 3.11 -3.63 20.78", "H 2.32 -2.25 21.55", "H 5.31 -2.42 20.86", "H 4.53 -1.03 21.62", "H 4.66 -3.86 22.85", "H 5.65 -2.47 23.34", "H 3.89 -2.45 23.60"]}, "run_times": ["rev-vdW-DF2 relaxation of a molecule in VASP, with the learned potential PET-MAD-S choosing the steps, 2 runs (40 atoms): 335 to 375 s each on 32 vCPUs (AMD EPYC).", "single points of a molecule in VASP, in rev-vdW-DF2, optB88-vdW, BEEF-vdW (40 atoms): 439 s on 32 vCPUs (AMD EPYC).", "single points of a molecule in VASP, in r²SCAN+rVV10 (40 atoms): 391 s on 32 vCPUs (AMD EPYC).", "search over packings with the learned potential PET-MAD-S and D3, 2 runs (100 to 108 atoms): 345 to 586 s each on 32 vCPUs (AMD EPYC, Intel Xeon).", "rev-vdW-DF2 relaxation in VASP, with the learned potential PET-MAD-S choosing the steps, 9 runs (52 to 108 atoms): 1,264 to 4,351 s each on 32 vCPUs (AMD EPYC, Intel Xeon).", "rev-vdW-DF2 relaxation in VASP, with the learned potential PET-MAD-S choosing the steps, 7 runs (12 to 28 atoms): 369 to 1,769 s each on 16 vCPUs (AMD EPYC).", "single points in VASP, in rev-vdW-DF2, optB88-vdW, BEEF-vdW, 4 runs (52 to 108 atoms): 947 to 3,274 s each on 32 vCPUs (AMD EPYC, Intel Xeon).", "single points in VASP, in r²SCAN+rVV10, 6 runs (12 to 108 atoms): 1,456 to 5,816 s each on 32 vCPUs (AMD EPYC, Intel Xeon).", "single points in VASP, in rev-vdW-DF2, with spin, 3 runs (52 to 108 atoms): 445 to 745 s each on 32 vCPUs (AMD EPYC).", "single points in VASP, in rev-vdW-DF2, optB88-vdW, BEEF-vdW, 4 runs (12 to 28 atoms): 998 to 2,439 s each on 16 vCPUs (AMD EPYC, Intel Xeon).", "search over packings with the learned potential PET-MAD-S and D3 (52 atoms): 299 s on 16 vCPUs (AMD EPYC)."]}